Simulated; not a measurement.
{"property": "local vibrational modes of a defect", "host": "zinc-blende GaAs", "formula": "GaAs", "defect": "B on a site of As", "symbol": "B_As", "charge": "-2", "space_group_of_the_host": "F-43m", "series": ["Local modes of an atom on a site of As in zinc-blende GaAs", "Local modes of B_As in zinc-blende GaAs, by charge", "Local modes of B_As(-2) across hosts"], "method": "Every value is calculated by DFT, and not measured, in the plane-wave PAW program VASP 6.6.1, and is in the meta-GGA r²SCAN unless it's under another method's name. The cell has 64 sites, on the lattice of r²SCAN in our DFT code, with a shifted 2×2×2 k-mesh, a cutoff of 500 eV and the PAW files As_GW, B_GW and Ga_d_GW. Its charge has a uniform background, and its forces no correction for that. Each run began with a rough one in PBEsol, from neutral atoms, whose mismatch in charge can set off a BRMIX warning there. The form and spin that it starts from were the lowest at this charge in HSE06, in a search of many sites, shapes and spins in our DFT code, in which this charge is stable for some Fermi levels. That leaves out states whose carrier spreads into the host's bands. Such a search misses a lower form in about 4% of cases. r²SCAN relaxed that start, and moved the light atom (B#1) by ±0.02 Å along three axes. The other force constants began as the perfect supercell's in r²SCAN, with guessed springs for new bonds. Those that a local mode needs were then calculated, by further moves along it, until at least 95% of it lay along calculated moves. That analysis is by our own code. To compare methods, r²SCAN, the screened hybrid HSE06 and the GGAs PBEsol and RPBE were each set to relax the defect in a cell of 64 sites with one k-point, and to move it there along the highest of those modes, up to three (only the highest of a degenerate set), allowing for a small change in their shape. All keep that one lattice. Each method's own would change its values. There is no dispersion term, spin–orbit coupling, temperature or zero-point expansion of the lattice.", "lab_check": "For modes of heavier atoms, r²SCAN passed a check against 45 measured lines in semiconductors, with none in an oxide. It found no mode for one. Its harmonic values of the rest were 2.0% off on average and 9% at worst, and its changes between defects in one host were 8% off, with the right sign in 269 of the 270 that were over 3%. HSE06 was about 2% off, and PBEsol and RPBE 3 to 4% too low. Over both H and heavier atoms, 45 isotope shifts were 4.6% off. Most of the measured lines were read in abstracts, reviews and tables, and no mode in a gap of the host's bands was among them.", "known_error": "No larger cell was tried in this host. In silicon, a cell of this size with this k-mesh mostly gave wavenumbers up to 3% lower than one of 216 sites, and another structure for H beside Pt or Ag. Harder PAW files at 950 eV changed 115 defects' modes by 0.5% on average and 7% at most. Moving every atom changed three defects' by at most 0.2%. A mode near a band's edge can count as local in one cell and not in another, and one can be missed if it's weakly localised, above all in a gap, or if it lies mostly on a displaced neighbour. Under 1,000 cm⁻¹ HSE06's values, which come from its forces, are now and then rough. ", "definitions": "A local mode here lies outside the perfect crystal's phonon bands (over 1% above their top, or in a gap and 2.5% clear of them), and has at least 30% of its kinetic energy on the light atoms and their neighbours. The defect's other atoms may have modes of their own, which are given apart, and only where they were calculated and lie over 2% above the bands. The point group is that of the atoms within about 3 Å of the defect, to 0.05 Å. Modes that it makes degenerate are given as one, at their mean, since the cell's shape and its k-points can split them, and can lower the point group too. Wavenumbers are harmonic unless they're called anharmonic, and are for each element's commonest isotope. Whether a mode shows in infrared absorption or Raman scattering isn't calculated. A light atom's force constants and own wavenumbers are with every other atom held, along its three principal axes, and aren't lines of a spectrum. Its quartiles are those of the wavenumbers among which its kinetic energy along that axis is shared once all atoms move. Inside the host's bands these are rough, since they rest mostly on the perfect crystal's force constants, and are no sharp lines. A small v is a vacancy.", "structure_in_r²SCAN": {"shape": "One B lies on a 4-fold site of As, with 4 Ga at 2.09 Å.", "point_group": "Td", "atoms_Å": {"B#1": "0.000 0.000 0.000", "Ga#2": "1.206 -1.205 1.206", "Ga#3": "-1.205 -1.206 -1.206", "Ga#4": "1.205 1.206 -1.206", "Ga#5": "-1.206 1.205 1.206"}, "largest_force_left_eV/Å": 0.006}, "electrons_in_r²SCAN": {"net_spin_μB": 0, "least_gap_within_one_spin_at_the_k_point_eV": 1.59, "energies_of_other_net_spins_above_it_unrelaxed_with_64_sites_and_one_k_point_eV": {"2 μB": 1.53}}, "top_of_the_host's_phonon_bands_in_r²SCAN": "285 cm⁻¹, from the force constants of a perfect cell of 216 sites. Those lack the long-range field of the longest longitudinal optical waves, which may lie higher, or in a gap. Without that field a gap among the optical bands can also close, and a mode in it then isn't listed.", "local_modes": [{"r²SCAN_wavenumber_cm⁻¹": 588, "degeneracy": 3, "split_in_this_cell_into_cm⁻¹": [588, 588, 588], "lies": "106% above the host's phonon bands", "shares_of_its_kinetic_energy": {"B#1": 0.93}, "isotopes_in_r²SCAN": [{"change": "¹⁰B in place of ¹¹B at B#1", "wavenumber_cm⁻¹": 614, "shift_cm⁻¹": 26.5}], "by_method_with_64_sites_and_one_k_point_cm⁻¹": {"r²SCAN": 585, "HSE06": 591, "PBEsol": 574, "RPBE": 590}, "methods'_range_as_%_of_their_mean": 2.9}], "light_atoms_in_r²SCAN": [{"atom": "B#1", "neighbours_Å": {"Ga#3": 2.088, "Ga#4": 2.088, "Ga#2": 2.088, "Ga#5": 2.088}, "principal_axes": [{"axis": "-0.81 -0.14 -0.57", "force_constant_eV/Å²": 13.0, "own_wavenumber_cm⁻¹": 567, "quartiles_cm⁻¹": [590, 590, 590]}, {"axis": "-0.37 -0.64 0.67", "force_constant_eV/Å²": 13.0, "own_wavenumber_cm⁻¹": 567, "quartiles_cm⁻¹": [590, 590, 590]}, {"axis": "-0.47 0.75 0.46", "force_constant_eV/Å²": 13.0, "own_wavenumber_cm⁻¹": 567, "quartiles_cm⁻¹": [590, 590, 590]}]}], "bonds_by_method_with_64_sites_and_one_k_point_Å": {"mean from B#1 to Ga#3, Ga#4, Ga#2 and Ga#5": {"r²SCAN": 2.088, "HSE06": 2.087, "PBEsol": 2.082, "RPBE": 2.078}}, "host_crystal": {"primitive_cell_Å": ["2.8340 -2.8341 0.0000", "-2.8340 0.0000 -2.8340", "2.8340 2.8341 0.0000"], "supercell_matrices": {"64 sites": [[2, 4, 2], [2, 0, 2], [2, 0, -2]]}}, "run_times": ["r²SCAN relaxation, force constants and local modes, in VASP, in the small cell, on a 2×2×2 k-mesh (64 atoms): 2,992 s on 32 vCPUs (AMD EPYC).", "r²SCAN relaxation and displacements, in VASP, in the small cell (64 atoms): 703 s on 16 vCPUs (Intel Xeon).", "HSE06 relaxation and displacements, in VASP, in the small cell (64 atoms): 1,134 s on 32 vCPUs (Intel Xeon).", "PBEsol relaxation and displacements, in VASP, in the small cell (64 atoms): 257 s on 16 vCPUs (AMD EPYC).", "RPBE relaxation and displacements, in VASP, in the small cell (64 atoms): 300 s on 16 vCPUs (AMD EPYC).", "r²SCAN single point at another spin, in VASP, in the small cell (64 atoms): 150 s on 32 vCPUs (AMD EPYC)."]}